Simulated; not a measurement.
{"property": "ideal shear strength", "host": "Ni3Si", "host_structure": "L1₂", "load": "shear on (1 1 1) along [-1 -1 2]", "series": ["Ideal strengths of L1₂ Ni3Si", "The ideal strength of L1₂ crystals in shear on (1 1 1) along [-1 -1 2]"], "definition": "The crystal's (1 1 1) planes, whose normal is z, are sheared evenly towards [-1 -1 2], which is x, with its atoms and the other five stresses relaxed. The ideal strength is the first peak of the true stress against the engineering strain, along a path that keeps the cell's periodicity and the symmetry that the load leaves. It is an upper bound for a crystal with no defects, and real ones usually fail far below it.", "method": "r²SCAN, PBEsol and RPBE each relaxed the crystal and followed its own path, in VASP 6.6.1 (a patched build), in a cell of 4 atoms with 3,456 k-points and Methfessel–Paxton smearing of 0.2 eV. All values are from plane waves to 600 eV and the PAW datasets Ni_sv_GW and Si. Stresses were corrected for the basis's Pulay stress. An optimiser of ours relaxed whatever the load's symmetry leaves free, until what was left should change the stress by about 1% or 0.02 GPa, though a point, even the peak, can be some 6% high where the crystal is about to give way. The highest point was then nudged, within that symmetry, and relaxed again more tightly. A fall of under 2% or 0.12 GPa isn't counted as a peak. The peak is the highest calculated point, so its strain can be off by half a step, and its stress can be about 2% low. The runs had no spin, and at the highest stress a start from parallel moments found no lower state. r²SCAN's path was tested near its highest stress, and further back if it was unstable there. The test took the phonons by finite displacements (Phonopy), at the 8 wavevectors of a supercell of 32 atoms with 216 k-points, and long waves in every direction from the elastic constants under that stress. It misses instabilities at other wavevectors, and any that has healed by that strain. Wavevectors are in the conventional cell's reciprocal vectors. There is no spin–orbit coupling, zero-point motion or temperature.", "known_errors": "On the cases calculated so far, the main method missed its check against published measurements, most of them taken from abstracts or at second hand: a crystal's lowest limit in shear differed from the stress at an indenter's first pop-in by 38% (1.9 GPa) at the median of 22 crystals, and was the higher in 12, and the order was right in 83% of the pairs whose measurements differ by over 30%. In a sample of cases, a finer k-mesh with less smearing moved most peaks by under 1%, but several metals' by up to 7%. Where a curve pauses, the mesh can also decide whether that pause counts as the first peak, and so change the value severalfold. Single points in a second code, our DFT code, on the same structures gave most peak stresses within 2%, and all over 1 GPa within 6%. A metal's first slope is less certain than its peak. ", "peak_stress_GPa": {"r2SCAN": 20.9, "PBEsol": 20.3, "RPBE": 17.0}, "agreement": "The methods span 3.9 GPa, or 20% of their mean size.", "strain_at_the_peak_percent": {"r2SCAN": 23.2, "PBEsol": 24.5, "RPBE": 23.0}, "how_the_path_ends": {"r2SCAN, PBEsol and RPBE": "The stress passes through a smooth peak."}, "earlier_instability": "In r²SCAN the path becomes unstable at about 7.5% strain and 8.46 GPa, which is 40% of its highest stress, by a soft phonon at q = (0.5, 0.5, 0.5). Beyond that the crystal would leave this path. It may fail there, or turn into a less symmetric form that carries more, which wasn't followed.", "peak_stress_over_modulus_under_this_load_r2SCAN": 0.206, "unstrained_crystal": {"space_group": "Pm-3m (221)", "conventional_cell_to_which_the_indices_refer": {"r2SCAN": {"a_ang": 3.463}, "PBEsol": {"a_ang": 3.463}, "RPBE": {"a_ang": 3.533}}, "modulus_under_this_load_from_the_elastic_constants_r2SCAN_GPa": 102, "the_same_from_a_parabola_through_the_path's_first_three_points_r2SCAN_GPa": 101, "structure_r2SCAN": {"cell_ang": [[-1.414, 2.448, 1.999], [-1.414, -2.448, 1.999], [2.827, 0.0, 1.999]], "atoms_ang": ["Ni 0.707 -1.224 1.999", "Ni 0.707 1.224 1.999", "Ni -1.414 0.000 1.999", "Si 0.000 0.000 0.000"]}}, "path_r2SCAN": {"columns": ["strain_percent", "stress_GPa", "energy_meV_per_atom", "volume_change_percent", "strain_along_z_percent", "the_Ni–Si_bond_that_stretches_most_ang"], "rows": ["0.0 | 0.0 | 0.0 | 0.0 | 0.0 | 2.448", "1.4 | 1.45 | 0.7 | 0.0 | 0.0 | 2.456", "3.5 | 3.74 | 4.2 | 0.1 | 0.1 | 2.469", "7.0 | 7.9 | 17.3 | 0.3 | 0.4 | 2.496", "10.5 | 12.2 | 40.1 | 0.6 | 1.0 | 2.529", "14.0 | 15.8 | 71.7 | 1.0 | 1.9 | 2.567", "17.5 | 18.8 | 111.2 | 1.7 | 3.1 | 2.611", "21.0 | 20.6 | 156.4 | 2.4 | 4.5 | 2.66", "23.2 | 20.9 | 185.6 | 2.9 | 5.5 | 2.692", "24.5 | 20.8 | 204.0 | 3.3 | 6.1 | 2.713", "26.2 | 20.3 | 227.5 | 3.8 | 7.0 | 2.741", "28.0 | 19.6 | 250.3 | 4.3 | 7.9 | 2.77"]}, "tests_of_stability_r2SCAN": {"columns": ["strain_percent", "lowest_phonon", "stiffness_of_the_softest_long_wave_GPa"], "rows": ["7.0 | 0.57 THz at q = (0.5, 0.5, 0.5) | 65.3", "10.5 | 1.46i THz at q = (0.5, 0.5, 0.5) | 47.6", "14.0 | 2.24i THz at q = (0.5, 0.5, 0.5) | 27.9", "21.0 | 3.59i THz at q = (0.5, 0.5, 0.5) | -21.4"]}, "path_PBEsol_strain_percent_and_stress_GPa": "0.0 0.0; 1.4 1.45; 3.5 3.76; 7.0 7.8; 10.5 11.8; 14.0 15.5; 17.5 18.3; 21.0 20.0; 24.5 20.3; 26.2 19.9; 28.0 19.3", "path_RPBE_strain_percent_and_stress_GPa": "0.0 0.0; 1.4 1.24; 3.5 3.2; 7.0 6.62; 10.5 10.1; 14.0 13.1; 17.5 15.5; 21.0 16.7; 23.0 17.0; 24.5 16.9; 26.2 16.5; 28.0 15.8", "at_the_highest_stress_r2SCAN": {"space_group": "C2/m (12)", "stresses_xx_yy_zz_yz_xz_xy_GPa_tension_positive": [0.04, 0.0, 0.04, 0.0, 20.9, 0.0], "bonds_in_the_cell_with_their_lengths_unstrained_and_here_ang": ["4 Ni–Ni: 2.45 to 2.69", "4 Ni–Si: 2.45 to 2.69", "4 Ni–Ni: 2.45 to 2.43", "4 Ni–Si: 2.45 to 2.43", "2 Ni–Ni: 2.45 to 2.40", "2 Ni–Si: 2.45 to 2.40", "2 Ni–Ni: 2.45 to 2.31", "2 Ni–Si: 2.45 to 2.31"], "structure": {"cell_ang": [[-0.944, 2.4, 2.109], [-0.944, -2.4, 2.109], [3.277, 0.0, 2.109]], "atoms_ang": ["Ni 1.166 -1.200 2.109", "Ni 1.166 1.200 2.109", "Ni -0.944 0.000 2.109", "Si 0.000 0.000 0.000"]}}, "run_times": ["r²SCAN relaxation of the crystal, in VASP (4 atoms): 298 s on 16 vCPUs (AMD EPYC).", "r²SCAN relaxations along the path, in VASP, 5 runs (4 atoms): 1,257 to 1,814 s each on 16 vCPUs (AMD EPYC, Intel Xeon).", "r²SCAN single point at the peak, and a trial of moments, in VASP (4 atoms): 1,746 s on 16 vCPUs (AMD EPYC).", "r²SCAN phonons and stiffness of the unstrained crystal, in VASP (32 atoms): 4,963 s on 32 vCPUs (AMD EPYC).", "r²SCAN phonons and stiffness of the strained crystal, in VASP, 4 runs (32 atoms): 27,724 to 31,146 s each on 32 vCPUs (AMD EPYC).", "PBEsol relaxation of the crystal, in VASP (4 atoms): 33 s on 16 vCPUs (AMD EPYC).", "PBEsol relaxations along the path, in VASP, 2 runs (4 atoms): 855 to 1,343 s each on 16 vCPUs (AMD EPYC).", "RPBE relaxation of the crystal, in VASP (4 atoms): 37 s on 16 vCPUs (AMD EPYC).", "RPBE relaxations along the path, in VASP, 2 runs (4 atoms): 1,311 to 1,401 s each on 16 vCPUs (Intel Xeon)."]}